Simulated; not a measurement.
{"series": "Single impacts of Ar on α-cristobalite SiO₂(101) with 4.9 single silanols per nm², after adding 4.9 HCl per nm², along the normal, aimed at a point 0.1 Å from the highest Si atom", "what_changes": "the impact's energy", "about": "These values are gathered from the members' own records, and the series may have further members that aren't given here. A pair of members is compared in the methods that have both. The methods disagree on it if two put it in opposite orders, each by more than any stated margin, and it's otherwise too close to tell if one is within that margin. Signs are counted likewise. A percentage is null where the mean size is within the margin. Agreement between methods doesn't show that they're right.", "quantities": [{"quantity": "the projectile's greatest depth beneath the host's highest atom, in Å", "methods_and_checks": ["Each value is from one trajectory of a neutral atom into a slab at rest, by Born–Oppenheimer dynamics in VASP in the functional that is named. It hasn't been checked against measurements."], "members": [{"member": "25 eV", "note": "Its own record lists a doubt.", "r²SCAN": -0.11}, {"member": "50 eV", "note": "Its own record lists a doubt.", "r²SCAN": 0.09}]}, {"quantity": "the greatest kinetic energy of any of the slab's atoms, in eV", "methods_and_checks": ["Each value is from one trajectory of a neutral atom into a slab at rest, by Born–Oppenheimer dynamics in VASP in the functional that is named. It hasn't been checked against measurements."], "members": [{"member": "25 eV", "note": "Its own record lists a doubt.", "r²SCAN": 7.83}, {"member": "50 eV", "note": "Its own record lists a doubt.", "r²SCAN": 10.36}]}, {"quantity": "the potential energy at the step with the greatest force on the projectile, in eV", "methods_and_checks": ["Single points in VASP on structures from one r²SCAN trajectory for each member, counted from the slab at rest and the projectile far away. All the methods share those structures, and what an impact leaves is partly chance, so their agreement doesn't make a jump between members a trend. No such energy has been checked against a measurement."], "members": [{"member": "25 eV", "note": "Its own record lists a doubt.", "r²SCAN": 5.75, "r²SCAN+rVV10": 5.67, "PBEsol": 5.3, "RPBE": 5.84}, {"member": "50 eV", "note": "Its own record lists a doubt.", "r²SCAN": 12.7, "r²SCAN+rVV10": 12.55, "PBEsol": 12.16, "RPBE": 13.16}], "agreement": {"margin": 0.2, "all methods": {"on_each_member's_sign": {"agree": 2, "disagree": 0}, "on_each_pair's_order": {"agree": 1, "disagree": 0}}, "r²SCAN+rVV10 against r²SCAN": {"on_each_member's_sign": {"agree": 2, "disagree": 0}, "on_each_pair's_order": {"agree": 1, "disagree": 0}, "mean_difference": -0.115, "mean_absolute_difference_as_percent_of_the_mean_size": 1.2, "mean_absolute_difference_in_changes_between_members_as_percent_of_their_mean_size": 1.0}, "PBEsol against r²SCAN": {"on_each_member's_sign": {"agree": 2, "disagree": 0}, "on_each_pair's_order": {"agree": 1, "disagree": 0}, "mean_difference": -0.495, "mean_absolute_difference_as_percent_of_the_mean_size": 5.4, "mean_absolute_difference_in_changes_between_members_as_percent_of_their_mean_size": 1.3}, "RPBE against r²SCAN": {"on_each_member's_sign": {"agree": 2, "disagree": 0}, "on_each_pair's_order": {"agree": 1, "disagree": 0}, "mean_difference": 0.275, "mean_absolute_difference_as_percent_of_the_mean_size": 3.0, "mean_absolute_difference_in_changes_between_members_as_percent_of_their_mean_size": 5.3}}}, {"quantity": "the lasting energy of the relaxed slab and of all that left it, in eV", "methods_and_checks": ["Single points in VASP on structures from one r²SCAN trajectory for each member, counted from the slab at rest and the projectile far away. All the methods share those structures, and what an impact leaves is partly chance, so their agreement doesn't make a jump between members a trend. No such energy has been checked against a measurement. The periodic cells are small, which can change what leaves and the damage. Such cells were tested against much larger ones with Ar, on a learned potential. Where either cell lost an atom off its top, both lost as many in about 70%. The counts of broken bonds differed by 28% of their mean. Bonds are judged by distance."], "members": [{"member": "25 eV", "note": "Its own record lists a doubt.", "r²SCAN": 1.02, "r²SCAN+rVV10": 1.24, "PBEsol": 1.3, "RPBE": 0.57}, {"member": "50 eV", "note": "Its own record lists a doubt.", "r²SCAN": 4.89, "r²SCAN+rVV10": 5.26, "PBEsol": 4.91, "RPBE": 3.71}], "agreement": {"margin": 0.3, "all methods": {"on_each_member's_sign": {"agree": 2, "disagree": 0}, "on_each_pair's_order": {"agree": 1, "disagree": 0}}, "r²SCAN+rVV10 against r²SCAN": {"on_each_member's_sign": {"agree": 2, "disagree": 0}, "on_each_pair's_order": {"agree": 1, "disagree": 0}, "mean_difference": 0.295, "mean_absolute_difference_as_percent_of_the_mean_size": 10.0, "mean_absolute_difference_in_changes_between_members_as_percent_of_their_mean_size": 3.9}, "PBEsol against r²SCAN": {"on_each_member's_sign": {"agree": 2, "disagree": 0}, "on_each_pair's_order": {"agree": 1, "disagree": 0}, "mean_difference": 0.15, "mean_absolute_difference_as_percent_of_the_mean_size": 5.1, "mean_absolute_difference_in_changes_between_members_as_percent_of_their_mean_size": 6.7}, "RPBE against r²SCAN": {"on_each_member's_sign": {"agree": 2, "disagree": 0}, "on_each_pair's_order": {"agree": 1, "disagree": 0}, "mean_difference": -0.815, "mean_absolute_difference_as_percent_of_the_mean_size": 27.6, "mean_absolute_difference_in_changes_between_members_as_percent_of_their_mean_size": 18.9}}}]}